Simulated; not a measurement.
{"formula": "Fr2Cr3Se6", "space_group": "C2/m", "property": "Bader charges", "method": {"name": "r²SCAN+rVV10, with Bader's analysis of the density", "program": "our DFT code", "known_error": "In our tests on over 100 crystals, our DFT code's and VASP's mean charges of an element differed by 0.01 e in the median, and by about 0.3 e at most, in perchlorates, where our DFT code's match a calculation with all the electrons."}, "notes": ["A Bader charge is not an oxidation state: in a salt it's usually smaller, and in an alloy it also counts how the atoms share the space.", "Our own script averages the atoms' charges, and gives any maximum of the density on a bond between two like atoms of a non-metal or metalloid to those atoms.", "Electrons between the atoms, as in an electride, count as an atom's unless the density has a maximum there.", "The values leave out spin–orbit coupling.", "The remaining notes are on the crystal's structure and ground state.", "Nearly all the compounds of Fr from which the hull is built are copies of like elements' compounds, so a missing competing phase is likelier than usual.", "Without a U, r²SCAN+rVV10 can turn an insulating sulfide or selenide with moments into a metal, as r²SCAN did GaV₄S₈ in our tests, though most such metals had no gap in HSE06 either.", "r²SCAN+rVV10 can give a metal moments that are too large, or that the real one lacks, and can choose the wrong order."], "caution": "The crystal's structure or ground state is in some doubt; see the notes after the results.", "values": {"mean_charges_e": {"Fr": 0.79, "Cr": 1.26, "Se": -0.89}, "mean_basin_volumes_Å3": {"Fr": 38.9, "Cr": 10.8, "Se": 30.7}}, "structure": {"cell": {"a": 6.415, "b": 11.117, "c": 8.763, "beta": 104.17}, "sites": [["Fr", "4g", 0, 0.1666, 0], ["Cr", "2c", 0, 0, 0.5], ["Cr", "4h", 0, 0.3321, 0.5], ["Se", "4i", 0.2831, 0, 0.3374], ["Se", "8j", 0.2229, 0.1647, 0.6628]], "relaxed_in": "r²SCAN+rVV10", "starting_structure": "a guess, made by putting other elements into another crystal's structure, with its cell estimated from like compounds, by learned potentials and a fit to DFT's volumes"}, "ground_state": {"method": "r²SCAN+rVV10", "program": "our DFT code", "energy_above_hull_meV_per_atom": 26, "magnetic_order": "ferromagnetic", "kind_of_order_is_decided_in_this_method": false}, "notes_on_the_results": {"notes": ["The basins leave out 3% of the cell, where the density is under 0.001 electrons per bohr³.", "The remaining notes are on the crystal's structure and ground state.", "The magnetic order is undecided, since the lowest states are too close to rank with confidence."]}, "run_times": {"this_property": ["Our DFT code, r²SCAN+rVV10 single point with Bader charges (11 atoms, 320 k-points, spin-polarised): 1.9 min on 16 vCPUs (Intel Xeon)."]}}